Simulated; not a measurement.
{"formula": "BaSbO(BO3)", "space_group": "Pnma", "property": "band gap", "method": {"name": "HSE06, without phonons or spin–orbit coupling, but for the values that name the coupling", "program": "dft"}, "notes": ["HSE06's band edges were sought on its k-mesh, at points where the ground state's bands lie at or near their edges, and where its own levels pointed to a narrower gap. So a place that symmetry doesn't fix is usually taken from those bands, and is only rough.", "The change that spin–orbit coupling makes to the gap is from HSE06 made self-consistent with it.", "Coordinates of k are in the reciprocal axes of the conventional cell."], "values": {"band_gap_eV": 4.83, "gap_type": "indirect", "valence_top_at": "near k = (0.46, 0.48, 0.04)", "conduction_bottom_at": "near k = (0.33, 0, 0)", "least_direct_gap_eV": 4.99, "least_direct_gap_at": "zone-boundary point k = (0, 0.5, 0.5)", "band_gap_with_spin_orbit_eV": 4.82, "least_direct_gap_with_spin_orbit_eV": 4.97}, "structure": {"cell": {"a": 8.662, "b": 5.076, "c": 9.824}, "sites": [["Ba", "4c", 0.0063, 0.25, 0.1883], ["Sb", "4c", 0.1964, 0.25, 0.5523], ["B", "4c", 0.298, 0.25, 0.9511], ["O", "4c", 0.3036, 0.25, 0.0908], ["O", "4c", 0.4132, 0.25, 0.5802], ["O", "8d", 0.2061, 0.5101, 0.3856]], "relaxed_in": "r²SCAN", "starting_structure": "a guess, made by putting other elements into another crystal's structure, and relaxing or resizing it with learned potentials"}, "ground_state": {"method": "r²SCAN", "program": "dft", "energy_above_hull_meV_per_atom": 0, "band_gap_eV": 4.08, "band_gap_with_spin_orbit_eV": 4.06, "magnetic_order": "none"}, "notes_on_the_results": {"on_the_method": {"known_error": "In our tests on crystals other than halides to which it gave 4 to 6 eV, HSE06 missed 14 measured band gaps by 0.4 eV on average, nearly always too narrow, and 28 edges of absorption by as much, either way."}}, "run_times": {"this_property": ["HSE06 single point with band energies, 2 runs (28 atoms): 25 s (8 k-points, bands at 3 k-points) and 46 s (18 k-points, bands at 9 k-points) on 16 vCPUs (AMD EPYC).", "HSE06+SOC single point with band energies (28 atoms, 8 k-points, bands at 3 k-points): 98 s on 32 vCPUs (AMD EPYC).", "Together these used 71 vCPU-minutes."]}}